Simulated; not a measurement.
{"material": "P4₂/m PdS(001) on Fm-3m LuN(100)", "family": "junctions of semiconductors and insulators", "design": {"substrate": "LuN", "film": "PdS", "fit": 1}, "method": "One abrupt interface between two stoichiometric slabs in vacuum, at 0 K, with the film strained to the substrate. Indices are on the axes of each space group's standard setting. Each crystal was relaxed beforehand in r²SCAN+rVV10 in VASP. The learned potential PET-MAD ranked its faces and endings, and with D3 chose the arrangement, and but for magnetic metals and some other magnets set the film's thinning and inner displacements and each slab's far face, which DFT holds as they are. r²SCAN+rVV10 in our DFT code (PAW, 480 eV, dipole correction) relaxed up to 6 Å on each side of the interface, and the same atoms of each slab alone, for up to three pairs of endings. The values are those of the pair with the highest work of separation less the cost of its two cuts, which is the potential's less what the bare slabs gain in DFT. Band edges are those of the unstrained bulk crystals in HSE06, plus any spin–orbit shift from r²SCAN in VASP, lined up by the atoms' potentials in each slab's middle, and followed to the interface along any field there.", "check_against_measurements": {"summary": "The valence offsets were compared with published measurements on 103 pairs, whatever face was measured, and the conduction offsets on 40, many of them derived from measured gaps. They were 0.91 and 0.93 eV off (root mean square). Half of the valence offsets were within 0.38 eV, but 19 missed by over 1 eV, and the worst by 3.9 eV. Sorted afterwards, those with a face that is said to be made neutral by a partly filled plane, or with a warning of a field, did no better than predicting no change, and those with a gap of over 6 eV were about 1.2 eV off. The work and the dipole are unchecked. About a fifth of the library was added after this comparison: most of its magnets, ordered alloys and semimetals, every crystal of over 24 atoms, and those with Pr, Nd or a noble gas.", "properties": {"valence offset": {"bar": "missed, with a mean error in a change of 0.92 eV, against a bar of 0.35 and 1.76 for predicting no change", "least_change_taken_as_resolved": "0.95 eV"}, "conduction offset": {"bar": "missed, with a mean error in a change of 0.70 eV, against a bar of 0.35 and 1.42 for predicting no change", "least_change_taken_as_resolved": "0.95 eV"}}}, "known_limit": "Where our DFT code holds a lanthanide's 4f shell in the core, it uses pslibrary's PAW files with an added f projector. That projector was set by agreement with VASP, so a repeat in VASP isn't wholly independent.", "warnings": ["The 4f electrons of Lu are held in the core, as for a trivalent atom, by pslibrary's PAW files with an added f projector that was set by agreement with VASP.", "Nothing tests how far the two crystals would react in time, or whether this interface could be grown. Other faces, endings or oxygen contents can give very different values."], "caution": "Some of these results are doubtful; see the notes after them.", "substrate": {"formula": "LuN", "space_group": "Fm-3m", "lattice_lengths_A": [4.716, 4.716, 4.716], "face": "(100)", "cells_in_the_ending": 1, "outer_planes_before_relaxing": "LuN, LuN at 2.4 Å", "on_the_relaxed_bare_face": "each element's outermost atom lies at a depth of 0.0 Å for Lu and 0.0 Å for N", "hse06_gap_eV": 1.06, "r2scan_rvv10_gap_without_spin_orbit_coupling_eV": 0.58, "spin_orbit_coupling_included": true, "bare_ionisation_energy_eV": 3.96, "bare_electron_affinity_eV": 2.9}, "film": {"formula": "PdS", "space_group": "P4_2/m", "lattice_lengths_A": [6.448, 6.448, 6.615], "face": "(001)", "cells_in_the_ending": 2, "outer_planes_before_relaxing": "Pd₃, Pd₂S₈ at 1.7 Å", "on_the_relaxed_bare_face": "each element's outermost atom lies at a depth of 0.0 Å for Pd and 0.2 Å for S", "note": "The lattice lengths are the unstrained crystal's, and the bare levels the strained film's.", "hse06_gap_eV": 0.88, "r2scan_rvv10_gap_without_spin_orbit_coupling_eV": 0.17, "spin_orbit_coupling_included": true, "bare_ionisation_energy_eV": 6.28, "bare_electron_affinity_eV": 5.4}, "fit": "2 cells of PdS(001) on 8 of LuN(100), with [1-10] along [001], in 89.0 Å² and 272 atoms; the film is strained by +3.4% and +3.4% in the plane and −3.4% along its normal", "values": {"valence_offset_eV": -0.66, "conduction_offset_eV": -0.84, "work_of_separation_J_per_m2": 1.6, "shortest_distance_across_A": 2.1, "interface_dipole_eV": 1.66, "alignment": "staggered (type II), with the lower conduction edge in PdS and the higher valence edge in LuN"}, "standard_errors": {"valence_offset_eV": 0.2, "conduction_offset_eV": 0.2, "interface_dipole_eV": 0.2}, "definitions": {"valence_offset_eV": "The film's valence edge less the substrate's.", "conduction_offset_eV": "The film's conduction edge less the substrate's.", "work_of_separation_J_per_m2": "The energy to part the interface into two relaxed slabs, with the film still strained.", "shortest_distance_across_A": "The shortest distance between an atom of the substrate and one of the film.", "interface_dipole_eV": "How far joining raises the film's levels against the substrate's, from where a common vacuum level puts them.", "standard_errors": "Rough allowances for tied endings, a field in a slab, charge in r²SCAN's bands or a semimetal's gap on the k-mesh. They aren't statistical, and leave out the method's own error."}, "search": ["the learned potential PET-MAD, with D3's dispersion, relaxed 32 placings, and has a work of separation of 2.10 J/m² for this one", "LuN ends, before relaxing and in one cell of its face, in LuN, LuN at 2.4 Å", "PdS(001) is made neutral by a partly filled outer plane, and ends, before relaxing and in 2 cells of its face, in Pd₃, Pd₂S₈ at 1.7 Å"], "other_endings": [], "bonding": "shortest distance across 2.10 Å (Pd–N, the film's atom first); contacts within 1.17 times their covalent radii and 0.7 Å of both atoms' shortest: Pd–N 3.4 per nm² at 2.10–2.19 Å, S–Lu 9.0 per nm² at 2.73–2.86 Å", "structure": {"cell_A": [[6.669, 6.669, 0.0], [-6.669, 6.669, 0.0], [0.0, 0.0, 57.6]], "symbols": "Lu N Lu N Lu N Lu N Lu N Lu N Lu N Lu N Lu N Lu N Lu N Lu N Lu N Lu N Lu N Lu N Lu N Lu N Lu N Lu N Lu N Lu N Lu N Lu N Lu N Lu N Lu N Lu N Lu N Lu N Lu N Lu N Lu N Lu N Lu N Lu N Lu N Lu N Lu N Lu N Lu N Lu N Lu N Lu N Lu N Lu N Lu N Lu N Lu N Lu N Lu N Lu N Lu N Lu N Lu N Lu N Lu N Lu N Lu N Lu N Lu N Lu N Lu N Lu N Lu N Lu N Lu N Lu N Lu N Lu N Lu N Lu N Lu N Lu N Lu N Lu N Lu N Lu N Lu N Lu N Pd Pd Pd S S S S Pd Pd S S S S Pd Pd Pd Pd Pd Pd S S S S Pd Pd S S S S Pd Pd Pd Pd Pd Pd S S S S Pd Pd S S S S Pd Pd Pd Pd Pd Pd S S S S Pd Pd S S S S Pd Pd Pd Pd Pd Pd S S S S Pd Pd S S S S Pd Pd Pd Pd Pd Pd S S S S Pd Pd S S S S Pd Pd Pd Pd Pd Pd S S S S Pd Pd S S S S Pd Pd Pd", "substrate_atoms": 160, "positions_from_the_learned_potential_A": [[-1.67, 5.0, 6.89], [0.0, 6.67, 6.89], [-3.33, 3.33, 9.19], [-1.67, 5.0, 9.17], [-1.67, 5.0, 11.53], [-0.0, 3.33, 11.53], [-3.33, 3.33, 13.89], [-1.67, 5.0, 13.89], [-1.67, 5.0, 16.25], [-3.33, 3.33, 16.25], [-3.33, 3.33, 18.61], [-1.67, 5.0, 18.61], [-1.67, 5.0, 20.96], [-3.33, 3.33, 20.96], [-3.33, 3.33, 23.32], [-1.67, 5.0, 23.32], [-1.67, 5.0, 25.69], [-3.33, 3.34, 25.67], [3.27, 10.02, 28.07], [-1.67, 5.01, 27.92], [-1.67, 8.34, 6.89], [0.0, 10.0, 6.89], [-3.33, 6.67, 9.19], [-1.67, 8.34, 9.17], [-1.67, 8.34, 11.53], [-0.0, 6.67, 11.53], [-3.33, 6.67, 13.89], [-1.67, 8.34, 13.89], [-1.67, 8.34, 16.25], [-3.33, 6.67, 16.25], [-3.33, 6.67, 18.61], [-1.67, 8.34, 18.61], [-1.67, 8.34, 20.96], [-3.33, 6.67, 20.96], [-3.33, 6.67, 23.32], [-1.67, 8.34, 23.32], [-1.67, 8.33, 25.67], [-3.33, 6.67, 25.64], [-3.34, 6.7, 28.06], [-1.67, 8.34, 27.85], [-5.0, 8.34, 6.89], [-3.33, 10.0, 6.89], [-6.67, 6.67, 9.19], [1.67, 1.67, 9.17], [1.67, 1.67, 11.53], [-3.33, 6.67, 11.53], [0.0, 0.0, 13.89], [1.67, 1.67, 13.89], [1.67, 1.67, 16.25], [0.0, 0.0, 16.25], [0.0, 0.0, 18.61], [1.67, 1.67, 18.61], [1.67, 1.67, 20.96], [0.0, 0.0, 20.96], [0.0, 0.0, 23.32], [1.67, 1.67, 23.32], [-5.0, 8.33, 25.67], [6.67, 6.67, 25.67], [-6.61, 6.65, 28.07], [1.67, 1.67, 27.89], [1.67, 5.0, 6.89], [3.34, 6.67, 6.89], [0.0, 3.33, 9.19], [1.67, 5.0, 9.17], [1.67, 5.0, 11.53], [3.33, 3.33, 11.53], [0.0, 3.33, 13.89], [1.67, 5.0, 13.89], [1.67, 5.0, 16.25], [0.0, 3.33, 16.25], [0.0, 3.33, 18.61], [1.67, 5.0, 18.61], [1.67, 5.0, 20.96], [0.0, 3.33, 20.96], [0.0, 3.33, 23.32], [1.67, 5.0, 23.32], [1.67, 5.0, 25.68], [-0.01, 3.34, 25.66], [0.05, 3.35, 28.04], [1.67, 5.0, 27.9], [1.67, 8.34, 6.89], [-3.33, 3.34, 6.89], [0.0, 6.67, 9.19], [1.67, 8.34, 9.17], [1.67, 8.34, 11.53], [3.33, 6.67, 11.53], [0.0, 6.67, 13.89], [1.67, 8.34, 13.89], [1.67, 8.34, 16.25], [0.0, 6.67, 16.25], [0.0, 6.67, 18.61], [1.67, 8.34, 18.61], [1.67, 8.34, 20.96], [0.0, 6.67, 20.96], [0.0, 6.67, 23.32], [1.67, 8.34, 23.32], [1.67, 8.34, 25.67], [0.0, 6.67, 25.65], [0.01, 6.7, 28.07], [1.66, 8.34, 27.89], [-5.0, 5.0, 6.89], [-3.33, 6.67, 6.89], [0.0, 10.0, 9.19], [-5.0, 5.0, 9.17], [-5.0, 5.0, 11.53], [3.33, 10.0, 11.53], [-0.0, 10.0, 13.89], [-5.0, 5.0, 13.89], [1.67, 11.67, 16.25], [-0.0, 10.0, 16.25], [-0.0, 10.0, 18.61], [1.67, 11.67, 18.61], [-5.0, 5.0, 20.96], [-0.0, 10.0, 20.96], [-0.0, 10.0, 23.32], [1.67, 11.67, 23.32], [1.67, 11.67, 25.68], [-0.0, 10.01, 25.64], [-0.0, 9.96, 28.06], [-5.0, 5.0, 27.9], [-1.67, 11.67, 6.89], [-6.67, 6.67, 6.89], [-3.33, 10.0, 9.19], [5.0, 5.0, 9.17], [5.0, 5.0, 11.53], [-0.0, 10.0, 11.53], [3.33, 3.33, 13.89], [5.0, 5.0, 13.89], [5.0, 5.0, 16.25], [3.33, 3.33, 16.25], [3.33, 3.33, 18.61], [5.0, 5.0, 18.61], [5.0, 5.0, 20.96], [3.33, 3.33, 20.96], [3.33, 3.33, 23.32], [-1.67, 11.67, 23.32], [-1.66, 11.66, 25.69], [3.33, 3.34, 25.65], [-3.34, 9.97, 28.07], [5.0, 5.0, 27.92], [-1.67, 1.67, 6.89], [0.0, 3.34, 6.89], [3.34, 6.67, 9.19], [-1.67, 1.67, 9.17], [-1.67, 1.67, 11.53], [6.67, 6.67, 11.53], [3.33, 6.67, 13.89], [-1.67, 1.67, 13.89], [5.0, 8.34, 16.25], [3.33, 6.67, 16.25], [3.33, 6.67, 18.61], [5.0, 8.34, 18.61], [-1.67, 1.67, 20.96], [3.33, 6.67, 20.96], [3.33, 6.67, 23.32], [5.0, 8.34, 23.32], [5.0, 8.33, 25.7], [3.34, 6.67, 25.66], [3.29, 6.65, 28.04], [-1.67, 1.67, 27.93], [-1.57, 11.67, 50.4], [1.04, 4.12, 50.71], [-1.64, 4.64, 50.31], [0.57, 12.65, 50.22], [3.11, 3.63, 50.0], [0.45, 6.25, 50.11], [2.88, 10.42, 50.13], [1.79, 8.31, 49.94], [-5.06, 8.09, 49.99], [3.77, 6.96, 49.89], [-0.29, 9.56, 49.89], [-2.93, 6.93, 49.91], [-0.56, 2.5, 50.4], [-1.67, 8.29, 48.44], [0.19, 11.33, 48.34], [3.27, 5.25, 48.3], [-1.63, 1.65, 48.49], [0.16, 4.89, 48.26], [-3.47, 5.23, 48.34], [-0.4, 9.55, 46.89], [3.74, 7.13, 46.9], [-0.39, 2.95, 46.95], [-2.96, 7.08, 46.91], [1.68, 8.34, 46.72], [1.66, 1.67, 46.76], [2.93, 3.69, 46.6], [-6.26, 6.3, 46.64], [2.92, 10.36, 46.61], [0.42, 6.34, 46.55], [-5.0, 5.0, 45.16], [5.23, 6.64, 45.16], [-1.9, 10.03, 45.15], [1.67, 5.0, 45.16], [-1.44, 6.64, 45.16], [-1.9, 3.37, 45.15], [-6.27, 6.29, 43.68], [2.94, 3.7, 43.68], [0.4, 6.29, 43.68], [2.94, 10.37, 43.68], [1.67, 8.33, 43.56], [-5.0, 8.33, 43.56], [3.71, 7.06, 43.44], [-0.38, 9.61, 43.43], [-2.96, 7.06, 43.44], [-0.38, 2.94, 43.43], [-1.67, 8.33, 41.96], [-0.03, 11.44, 41.96], [3.36, 5.23, 41.96], [5.0, 8.33, 41.96], [-0.03, 4.77, 41.96], [-3.31, 5.23, 41.96], [-0.37, 9.61, 40.49], [3.7, 7.06, 40.49], [-0.37, 2.94, 40.49], [-2.97, 7.06, 40.49], [1.67, 8.34, 40.36], [1.67, 1.67, 40.36], [2.94, 3.7, 40.24], [-6.27, 6.29, 40.24], [2.94, 10.37, 40.24], [0.4, 6.29, 40.24], [-5.0, 5.0, 38.77], [5.23, 6.64, 38.76], [-1.9, 10.03, 38.76], [1.67, 5.0, 38.77], [-1.44, 6.64, 38.76], [-1.9, 3.37, 38.76], [-6.27, 6.29, 37.29], [2.94, 3.7, 37.29], [0.4, 6.29, 37.29], [2.94, 10.37, 37.29], [1.67, 8.33, 37.17], [-5.0, 8.33, 37.17], [3.71, 7.06, 37.05], [-0.38, 9.61, 37.04], [-2.96, 7.06, 37.05], [-0.38, 2.94, 37.04], [-1.67, 8.33, 35.57], [-0.03, 11.44, 35.57], [3.36, 5.23, 35.57], [5.0, 8.33, 35.57], [-0.03, 4.77, 35.57], [-3.31, 5.23, 35.57], [-0.37, 9.6, 34.11], [3.71, 7.07, 34.11], [-0.38, 2.93, 34.11], [-2.97, 7.07, 34.11], [1.67, 8.33, 33.95], [1.66, 1.67, 33.95], [2.9, 3.73, 33.82], [-6.24, 6.28, 33.83], [2.91, 10.38, 33.83], [0.44, 6.27, 33.82], [1.67, 11.67, 32.31], [5.25, 6.67, 32.38], [-1.93, 9.94, 32.4], [1.67, 5.0, 32.26], [-1.4, 6.73, 32.4], [-1.91, 3.34, 32.37], [-6.29, 6.29, 30.84], [3.0, 3.62, 30.83], [0.34, 6.39, 30.83], [-3.7, 3.72, 30.84], [1.66, 8.39, 30.9], [-4.99, 8.29, 30.9], [3.47, 6.79, 30.77], [-0.38, 9.57, 30.69], [-2.94, 7.12, 30.68], [-0.13, 3.22, 30.77], [-1.61, 11.59, 30.09], [-1.67, 1.67, 30.05], [-1.72, 5.09, 30.09]], "relaxed_positions_A": [[-1.67, 5.0, 6.89], [0.0, 6.67, 6.89], [-3.33, 3.33, 9.19], [-1.67, 5.0, 9.17], [-1.67, 5.0, 11.53], [0.0, 3.33, 11.53], [-3.33, 3.33, 13.89], [-1.67, 5.0, 13.89], [-1.67, 5.0, 16.25], [-3.33, 3.33, 16.25], [-3.33, 3.33, 18.61], [-1.67, 5.0, 18.61], [-1.67, 5.0, 20.96], [-3.33, 3.33, 20.96], [-3.33, 3.33, 23.32], [-1.67, 5.0, 23.32], [-1.67, 5.0, 25.68], [-3.33, 3.34, 25.68], [3.27, 10.03, 28.06], [-1.67, 5.01, 27.95], [-1.67, 8.34, 6.89], [0.0, 10.0, 6.89], [-3.33, 6.67, 9.19], [-1.67, 8.34, 9.17], [-1.67, 8.34, 11.53], [0.0, 6.67, 11.53], [-3.33, 6.67, 13.89], [-1.67, 8.34, 13.89], [-1.67, 8.34, 16.25], [-3.33, 6.67, 16.25], [-3.33, 6.67, 18.61], [-1.67, 8.34, 18.61], [-1.67, 8.34, 20.96], [-3.33, 6.67, 20.96], [-3.33, 6.67, 23.32], [-1.67, 8.34, 23.32], [-1.67, 8.34, 25.66], [-3.33, 6.66, 25.66], [-3.33, 6.71, 28.01], [-1.67, 8.34, 27.84], [-5.0, 8.34, 6.89], [-3.33, 10.0, 6.89], [-6.67, 6.67, 9.19], [1.67, 1.67, 9.17], [1.67, 1.67, 11.53], [-3.33, 6.67, 11.53], [0.0, 0.0, 13.89], [1.67, 1.67, 13.89], [1.67, 1.67, 16.25], [0.0, 0.0, 16.25], [0.0, 0.0, 18.61], [1.67, 1.67, 18.61], [1.67, 1.67, 20.96], [0.0, 0.0, 20.96], [0.0, 0.0, 23.32], [1.67, 1.67, 23.32], [-5.0, 8.33, 25.67], [6.66, 6.67, 25.68], [-6.6, 6.64, 28.06], [1.67, 1.67, 27.9], [1.67, 5.0, 6.89], [3.34, 6.67, 6.89], [0.0, 3.33, 9.19], [1.67, 5.0, 9.17], [1.67, 5.0, 11.53], [3.33, 3.33, 11.53], [0.0, 3.33, 13.89], [1.67, 5.0, 13.89], [1.67, 5.0, 16.25], [0.0, 3.33, 16.25], [0.0, 3.33, 18.61], [1.67, 5.0, 18.61], [1.67, 5.0, 20.96], [0.0, 3.33, 20.96], [0.0, 3.33, 23.32], [1.67, 5.0, 23.32], [1.67, 5.0, 25.67], [-0.01, 3.33, 25.68], [0.05, 3.35, 28.02], [1.67, 5.0, 27.91], [1.67, 8.34, 6.89], [-3.33, 3.34, 6.89], [0.0, 6.67, 9.19], [1.67, 8.34, 9.17], [1.67, 8.34, 11.53], [3.33, 6.67, 11.53], [0.0, 6.67, 13.89], [1.67, 8.34, 13.89], [1.67, 8.34, 16.25], [0.0, 6.67, 16.25], [0.0, 6.67, 18.61], [1.67, 8.34, 18.61], [1.67, 8.34, 20.96], [0.0, 6.67, 20.96], [0.0, 6.67, 23.32], [1.67, 8.34, 23.32], [1.67, 8.34, 25.67], [0.0, 6.66, 25.66], [0.01, 6.7, 28.04], [1.67, 8.34, 27.9], [-5.0, 5.0, 6.89], [-3.33, 6.67, 6.89], [0.0, 10.0, 9.19], [-5.0, 5.0, 9.17], [-5.0, 5.0, 11.53], [3.33, 10.0, 11.53], [0.0, 10.0, 13.89], [-5.0, 5.0, 13.89], [1.67, 11.67, 16.25], [0.0, 10.0, 16.25], [0.0, 10.0, 18.61], [1.67, 11.67, 18.61], [-5.0, 5.0, 20.96], [0.0, 10.0, 20.96], [0.0, 10.0, 23.32], [1.67, 11.67, 23.32], [1.67, 11.67, 25.67], [-0.0, 10.01, 25.66], [-0.0, 9.96, 28.01], [-5.0, 5.0, 27.91], [-1.67, 11.67, 6.89], [-6.67, 6.67, 6.89], [-3.33, 10.0, 9.19], [5.0, 5.0, 9.17], [5.0, 5.0, 11.53], [0.0, 10.0, 11.53], [3.33, 3.33, 13.89], [5.0, 5.0, 13.89], [5.0, 5.0, 16.25], [3.33, 3.33, 16.25], [3.33, 3.33, 18.61], [5.0, 5.0, 18.61], [5.0, 5.0, 20.96], [3.33, 3.33, 20.96], [3.33, 3.33, 23.32], [-1.67, 11.67, 23.32], [-1.66, 11.67, 25.68], [3.33, 3.34, 25.66], [-3.34, 9.97, 28.04], [5.0, 5.0, 27.95], [-1.67, 1.67, 6.89], [0.0, 3.34, 6.89], [3.34, 6.67, 9.19], [-1.67, 1.67, 9.17], [-1.67, 1.67, 11.53], [6.67, 6.67, 11.53], [3.33, 6.67, 13.89], [-1.67, 1.67, 13.89], [5.0, 8.34, 16.25], [3.33, 6.67, 16.25], [3.33, 6.67, 18.61], [5.0, 8.34, 18.61], [-1.67, 1.67, 20.96], [3.33, 6.67, 20.96], [3.33, 6.67, 23.32], [5.0, 8.34, 23.32], [5.0, 8.34, 25.69], [3.35, 6.67, 25.68], [3.28, 6.65, 28.02], [-1.67, 1.67, 27.94], [-1.57, 11.68, 50.42], [1.05, 4.12, 50.73], [-1.63, 4.64, 50.33], [0.57, 12.65, 50.24], [3.12, 3.63, 50.02], [0.45, 6.25, 50.12], [2.89, 10.42, 50.15], [1.79, 8.31, 49.96], [-5.05, 8.09, 50.01], [3.77, 6.96, 49.91], [-0.28, 9.56, 49.91], [-2.93, 6.93, 49.93], [-0.56, 2.5, 50.42], [-1.66, 8.3, 48.46], [0.2, 11.33, 48.36], [3.28, 5.25, 48.32], [-1.62, 1.65, 48.51], [0.16, 4.9, 48.28], [-3.46, 5.23, 48.36], [-0.39, 9.55, 46.91], [3.75, 7.13, 46.92], [-0.38, 2.95, 46.97], [-2.96, 7.08, 46.93], [1.68, 8.34, 46.74], [1.66, 1.67, 46.78], [2.93, 3.69, 46.62], [-6.25, 6.3, 46.66], [2.93, 10.36, 46.63], [0.42, 6.34, 46.57], [-4.99, 5.0, 45.18], [5.24, 6.64, 45.17], [-1.89, 10.04, 45.17], [1.68, 5.0, 45.18], [-1.43, 6.64, 45.17], [-1.89, 3.37, 45.17], [-6.27, 6.29, 43.7], [2.95, 3.7, 43.7], [0.4, 6.29, 43.7], [2.95, 10.37, 43.7], [1.67, 8.33, 43.58], [-5.0, 8.33, 43.58], [3.71, 7.06, 43.46], [-0.37, 9.61, 43.45], [-2.96, 7.06, 43.46], [-0.37, 2.94, 43.45], [-1.67, 8.33, 41.98], [-0.02, 11.44, 41.98], [3.37, 5.23, 41.98], [5.0, 8.33, 41.98], [-0.02, 4.77, 41.98], [-3.3, 5.23, 41.98], [-0.37, 9.61, 40.51], [3.71, 7.06, 40.51], [-0.37, 2.94, 40.51], [-2.96, 7.06, 40.51], [1.67, 8.34, 40.38], [1.67, 1.67, 40.38], [2.95, 3.71, 40.26], [-6.27, 6.3, 40.26], [2.95, 10.37, 40.26], [0.4, 6.3, 40.26], [-4.99, 5.0, 38.79], [5.24, 6.64, 38.78], [-1.89, 10.04, 38.78], [1.68, 5.0, 38.79], [-1.43, 6.64, 38.78], [-1.89, 3.37, 38.78], [-6.27, 6.29, 37.31], [2.95, 3.7, 37.31], [0.4, 6.29, 37.31], [2.95, 10.37, 37.31], [1.67, 8.33, 37.19], [-5.0, 8.33, 37.19], [3.71, 7.06, 37.07], [-0.37, 9.61, 37.06], [-2.96, 7.06, 37.07], [-0.37, 2.94, 37.06], [-1.67, 8.33, 35.59], [-0.02, 11.44, 35.59], [3.37, 5.23, 35.59], [5.0, 8.33, 35.59], [-0.02, 4.77, 35.59], [-3.3, 5.23, 35.59], [-0.36, 9.59, 34.12], [3.71, 7.07, 34.13], [-0.37, 2.93, 34.13], [-2.97, 7.08, 34.12], [1.68, 8.33, 33.97], [1.66, 1.67, 33.97], [2.9, 3.73, 33.83], [-6.24, 6.29, 33.84], [2.91, 10.38, 33.84], [0.44, 6.28, 33.83], [1.67, 11.67, 32.32], [5.25, 6.67, 32.39], [-1.93, 9.9, 32.4], [1.67, 5.0, 32.27], [-1.4, 6.78, 32.4], [-1.91, 3.33, 32.39], [-6.3, 6.3, 30.85], [2.98, 3.6, 30.86], [0.35, 6.4, 30.86], [-3.7, 3.71, 30.85], [1.63, 8.39, 30.78], [-4.96, 8.29, 30.77], [3.52, 6.78, 30.77], [-0.44, 9.53, 30.67], [-2.89, 7.14, 30.67], [-0.18, 3.22, 30.77], [-1.63, 11.55, 30.14], [-1.67, 1.67, 30.05], [-1.7, 5.12, 30.14]], "largest_force_eV_per_A": 0.073}, "notes_on_the_results": {"warnings": ["PdS's bare levels, and so the dipole, are those of its partly filled plane, and may be far from a real surface's. So may the line-up, where the crystals hardly bond.", "In r²SCAN's narrower gaps the two crystals' bands overlap, so charge that passes between them may make the offsets too small.", "The joined cell has rearranged, moving an atom of Pd in PdS by 2.0 Å, and another search could end elsewhere.", "Alone, the slab of PdS has rearranged, moving an atom of Pd by 2.3 Å, much as in the joined cell. Its bare levels are that slab's, and the work is measured against it."]}, "run_times": ["structure search with the learned potential PET-MAD and D3 (272 atoms): 317 s on 16 vCPUs (Intel Xeon).", "r²SCAN+rVV10 potentials and edges of a bulk crystal in our DFT code (2 atoms): 7 s on 16 vCPUs (AMD EPYC).", "HSE06 band edges of a bulk crystal in our DFT code (2 atoms): 9 s on 16 vCPUs (AMD EPYC).", "r²SCAN+rVV10 potentials and edges of a bulk crystal in our DFT code (16 atoms): 8 s on 16 vCPUs (Intel Xeon).", "HSE06 band edges of a bulk crystal in our DFT code (16 atoms): 10 s on 16 vCPUs (AMD EPYC).", "r²SCAN+rVV10 relaxation of a slab in our DFT code, 2 runs (160 to 272 atoms): 555 to 10,567 s each on 16 vCPUs (Intel Xeon).", "r²SCAN+rVV10 single point of a slab in our DFT code, 2 runs (160 to 272 atoms): 284 to 3,633 s each on 16 vCPUs (Intel Xeon).", "r²SCAN+rVV10 relaxation of a slab in our DFT code (112 atoms): 173 s on 16 vCPUs (Intel Xeon).", "r²SCAN+rVV10 single point of a slab in our DFT code (112 atoms): 48 s on 16 vCPUs (Intel Xeon)."]}